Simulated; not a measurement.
{"series": "Cl at the Σ17 (530)[001] symmetric tilt boundary of bcc metals", "what_changes": "the host", "about": "These values are gathered from the members' own records, and the series may have further members that aren't given here. A pair of members is compared in the methods that have both. The methods disagree on it if two put it in opposite orders, each by more than any stated margin, and it's otherwise too close to tell if one is within that margin. Signs are counted likewise. A percentage is null where the mean size is within the margin. Agreement between methods doesn't show that they're right.", "quantities": [{"quantity": "segregation energy, in eV: the guest's lowest form at the boundary less its lowest in the bulk, so negative where it's bound", "methods_and_checks": ["r²SCAN relaxations, from a learned potential's search, with the other methods as single points on those structures, scaled to their own lattices. They're at 0 K, with one guest in a small periodic cell. In our tests on 14 cases in metals, twice the area moved the lowest segregation energy by 0.04 eV on average (6% of the mean size, and at most 0.20 eV), and the change in the work of separation by 0.05 eV on average (5% of the mean size, and at most 0.39 eV). Harder searches on other potentials found a form over 0.05 eV lower, in the bulk or at the boundary, in none of 40 random cases, and on the faces in 1 of 40. This sort missed its lab check, of segregation energies in metals. Differences between guests' enthalpies in one metal were off by 0.43 eV, or 139% of their measured size. The median of three of our higher-energy boundaries stood for a polycrystal. Ours is the lowest site's energy at 0 K, while a measurement is made hot, and averages over many sites."], "members": [{"member": "Mo", "r²SCAN": -2.05, "PBEsol": -1.7, "RPBE": -1.77}, {"member": "W", "r²SCAN": -2.8, "PBEsol": -2.35, "RPBE": -2.41}], "agreement": {"margin": 0.05, "all methods": {"on_each_member's_sign": {"agree": 2, "disagree": 0}, "on_each_pair's_order": {"agree": 1, "disagree": 0}}, "PBEsol against r²SCAN": {"on_each_member's_sign": {"agree": 2, "disagree": 0}, "on_each_pair's_order": {"agree": 1, "disagree": 0}, "mean_difference": 0.4, "mean_absolute_difference_as_percent_of_the_mean_size": 16.5, "mean_absolute_difference_in_changes_between_members_as_percent_of_their_mean_size": 13.3}, "RPBE against r²SCAN": {"on_each_member's_sign": {"agree": 2, "disagree": 0}, "on_each_pair's_order": {"agree": 1, "disagree": 0}, "mean_difference": 0.335, "mean_absolute_difference_as_percent_of_the_mean_size": 13.8, "mean_absolute_difference_in_changes_between_members_as_percent_of_their_mean_size": 14.7}}}, {"quantity": "change in the ideal work of separation, in eV for each guest, when the boundary is parted into two free faces, with the guest in its lowest form on or just under either face", "methods_and_checks": ["r²SCAN relaxations, from a learned potential's search, with the other methods as single points on those structures, scaled to their own lattices. They're at 0 K, with one guest in a small periodic cell. In our tests on 14 cases in metals, twice the area moved the lowest segregation energy by 0.04 eV on average (6% of the mean size, and at most 0.20 eV), and the change in the work of separation by 0.05 eV on average (5% of the mean size, and at most 0.39 eV). Harder searches on other potentials found a form over 0.05 eV lower, in the bulk or at the boundary, in none of 40 random cases, and on the faces in 1 of 40. This sort passed its lab check, of the sign of a guest's effect on cohesion in metals. Most of those measurements are loose, and the size of the change is unchecked."], "members": [{"member": "Mo", "r²SCAN": -4.45, "PBEsol": -4.13, "RPBE": -4.44}, {"member": "W", "r²SCAN": -5.1, "PBEsol": -4.71, "RPBE": -5.03}], "agreement": {"margin": 0.05, "all methods": {"on_each_member's_sign": {"agree": 2, "disagree": 0}, "on_each_pair's_order": {"agree": 1, "disagree": 0}}, "PBEsol against r²SCAN": {"on_each_member's_sign": {"agree": 2, "disagree": 0}, "on_each_pair's_order": {"agree": 1, "disagree": 0}, "mean_difference": 0.355, "mean_absolute_difference_as_percent_of_the_mean_size": 7.4, "mean_absolute_difference_in_changes_between_members_as_percent_of_their_mean_size": 10.8}, "RPBE against r²SCAN": {"on_each_member's_sign": {"agree": 2, "disagree": 0}, "on_each_pair's_order": {"agree": 1, "disagree": 0}, "mean_difference": 0.04, "mean_absolute_difference_as_percent_of_the_mean_size": 0.8, "mean_absolute_difference_in_changes_between_members_as_percent_of_their_mean_size": 9.2}}}]}